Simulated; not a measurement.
{"formula": "RaBe2N2", "space_group": "I4/mcm", "property": "band gap", "method": {"name": "HSE06, without phonons or spin–orbit coupling, but for the values that name the coupling", "program": "dft", "known_error": "In our tests on 150 semiconductors to which it gave 1 to 4 eV, HSE06 missed the measured gap by 0.3 eV on average, and was up to about 1 eV too narrow in ionic ones."}, "notes": ["The change that spin–orbit coupling makes to the gap is from HSE06 made self-consistent with it.", "In our tests on 16 gaps under 4 eV, HSE06 with the coupling was 0.2 eV narrower than measured on average, and it can be 1 eV narrower in an ionic crystal.", "The remaining notes are on the crystal's structure and ground state.", "Nearly all the compounds of Ra from which the hull is built are copies of like elements' compounds, so a missing competing phase is likelier than usual."], "structure": {"cell": {"a": 5.671, "c": 8.864}, "sites": [["Ra", "4a", 0, 0, 0.25], ["Be", "8h", 0.1289, 0.6289, 0], ["N", "8h", 0.3346, 0.8346, 0]], "relaxed_in": "r²SCAN", "starting_structure": "a guess, made by putting other elements into another crystal's structure, with its cell estimated from like compounds, by learned potentials and a fit to DFT's volumes"}, "values": {"band_gap_eV": 1.81, "gap_type": "direct", "valence_top_at": "Γ", "conduction_bottom_at": "Γ", "least_direct_gap_eV": 1.81, "band_gap_with_spin_orbit_eV": 1.59, "least_direct_gap_with_spin_orbit_eV": 1.59}, "ground_state": {"method": "r²SCAN", "program": "dft", "energy_above_hull_meV_per_atom": 0, "band_gap_eV": 1.17, "band_gap_with_spin_orbit_eV": 1.11, "magnetic_order": "none"}, "run_times": {"this_property": ["HSE06 single point with band energies (10 atoms, 5×5×5 k-mesh, bands at 6 k-points): 31 s on 16 vCPUs (Intel Xeon).", "HSE06 single point (10 atoms, 3×3×3 k-mesh): 4 s on 16 vCPUs (AMD EPYC).", "HSE06+SOC single point (10 atoms, 3×3×3 k-mesh): 91 s on 16 vCPUs (Intel Xeon).", "Together these used 34 vCPU-minutes."]}}